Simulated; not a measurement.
{"series": "Pairs of an interstitial Cu with a defect on a site of O in monoclinic HfO2, at the charge +1", "what_changes": "the partner", "about": "These values are gathered from the members' own records, and the series may have further members that aren't given here. A pair of members is compared in the methods that have both. The methods disagree on it if two put it in opposite orders, each by more than any stated margin, and it's otherwise too close to tell if one is within that margin. Signs are counted likewise. A percentage is null where the mean size is within the margin. Agreement between methods doesn't show that they're right.", "quantities": [{"quantity": "the relaxation volume with the Fermi level tied to the conduction band's edge, in Å³", "methods_and_checks": ["Plane-wave PAW DFT, from supercells' stresses, with each method on its own lattice. Against measurements, and as a share of their mean size, HSE06 missed the volumes of 12 dopants in Si, Ge, GaAs and diamond by 20% on average, the pressure shifts of 16 levels in Si, Ge, GaAs and InP by 19%, and the traceless dipoles of 6 defects in Si and diamond by 26%, with every clear sign right. Most of those levels' shifts are largely the band's own. No other host was checked, and so no oxide or nitride."], "members": [{"member": "N on a site of O", "HSE06": 7.5, "DD-r²SCAN": 8.6, "r²SCAN": 8.5}, {"member": "S on a site of O", "HSE06": 8.7, "DD-r²SCAN": 8.0, "r²SCAN": 8.0}], "agreement": {"margin": 0.7, "all methods": {"on_each_member's_sign": {"agree": 2, "disagree": 0}, "on_each_pair's_order": {"agree": 0, "disagree": 0, "too_close_to_tell": 1}}, "DD-r²SCAN against HSE06": {"on_each_member's_sign": {"agree": 2, "disagree": 0}, "on_each_pair's_order": {"agree": 0, "disagree": 0, "too_close_to_tell": 1}, "mean_difference": 0.2, "mean_absolute_difference_as_percent_of_the_mean_size": 11.1, "mean_absolute_difference_in_changes_between_members_as_percent_of_their_mean_size": 150.0}, "r²SCAN against HSE06": {"on_each_member's_sign": {"agree": 2, "disagree": 0}, "on_each_pair's_order": {"agree": 0, "disagree": 0, "too_close_to_tell": 1}, "mean_difference": 0.15, "mean_absolute_difference_as_percent_of_the_mean_size": 10.5, "mean_absolute_difference_in_changes_between_members_as_percent_of_their_mean_size": 141.7}}}]}